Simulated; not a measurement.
{"series": "Paramagnetic pairs with an interstitial H in rock-salt MgO, at the charge +1", "what_changes": "its partner (a small v is a vacancy)", "about": "These values are gathered from the members' own records, and the series may have further members that aren't given here. A pair of members is compared in the methods that have both. The methods disagree on it if two put it in opposite orders, each by more than any stated margin, and it's otherwise too close to tell if one is within that margin. Signs are counted likewise. A percentage is null where the mean size is within the margin. Agreement between methods doesn't show that they're right.", "quantities": [{"quantity": "the principal hyperfine coupling of ²⁵Mg, for the shell and along the axis where it's largest in HSE06, in MHz", "methods_and_checks": ["These are calculated by DFT in VASP, in HSE06, a dielectric-dependent PBE0, r²SCAN and PBEsol, all at HSE06's static structure, with no spin–orbit coupling. Even in the hybrids, a small isotropic part can be off by tens of per cent or more for that reason, as each record's tests on radicals show. Each cell has one k-point. For the same spin density a coupling goes as 1/S. Against measured couplings, HSE06's median error in size was 7% for nuclei other than transition-metal guests' own, which passed our check, and 39% for those, which missed it: d³ and d⁵ ions were too small, and the d⁷ and d⁸ ions of Co, Ni and Cu too large."], "members": [{"member": "Al_Mg, S = 1/2", "note": "never the lowest charge", "HSE06": 3.82, "DD-PBE0": 4.08, "r²SCAN": 3.36, "PBEsol": 2.35}, {"member": "B_Mg, S = 1/2", "note": "never the lowest charge", "HSE06": -7.61, "DD-PBE0": -7.18, "r²SCAN": -7.75, "PBEsol": -9.22}, {"member": "F_O, S = 1/2", "note": "never the lowest charge", "HSE06": 3.68, "DD-PBE0": 3.86, "r²SCAN": 3.24, "PBEsol": 2.9}, {"member": "Ga_Mg, S = 1/2", "note": "never the lowest charge", "HSE06": -10.2, "DD-PBE0": -10.1, "r²SCAN": -9.95, "PBEsol": -10.4}, {"member": "H_i, S = 1/2", "note": "never the lowest charge", "HSE06": -22.1, "DD-PBE0": -21.9, "r²SCAN": -21.0, "PBEsol": -23.3}, {"member": "N_O, S = 1/2", "HSE06": 3.29, "DD-PBE0": 3.1, "r²SCAN": 3.08, "PBEsol": 2.21}, {"member": "Sc_Mg, S = 1/2", "note": "never the lowest charge", "HSE06": 3.04, "DD-PBE0": 3.28, "r²SCAN": 2.55, "PBEsol": 1.71}, {"member": "v_Mg, S = 1", "HSE06": 3.33, "DD-PBE0": 3.35, "r²SCAN": 2.33, "PBEsol": 1.56}], "agreement": {"margin": 1.0, "all methods": {"on_each_member's_sign": {"agree": 8, "disagree": 0}, "on_each_pair's_order": {"agree": 18, "disagree": 0, "too_close_to_tell": 10}}, "DD-PBE0 against HSE06": {"on_each_member's_sign": {"agree": 8, "disagree": 0}, "on_each_pair's_order": {"agree": 18, "disagree": 0, "too_close_to_tell": 10}, "mean_difference": 0.155, "mean_absolute_difference_as_percent_of_the_mean_size": 2.8, "mean_absolute_difference_in_changes_between_members_as_percent_of_their_mean_size": 2.1}, "r²SCAN against HSE06": {"on_each_member's_sign": {"agree": 8, "disagree": 0}, "on_each_pair's_order": {"agree": 18, "disagree": 0, "too_close_to_tell": 10}, "mean_difference": -0.174, "mean_absolute_difference_as_percent_of_the_mean_size": 7.2, "mean_absolute_difference_in_changes_between_members_as_percent_of_their_mean_size": 6.9}, "PBEsol against HSE06": {"on_each_member's_sign": {"agree": 8, "disagree": 0}, "on_each_pair's_order": {"agree": 18, "disagree": 0, "too_close_to_tell": 10}, "mean_difference": -1.18, "mean_absolute_difference_as_percent_of_the_mean_size": 16.5, "mean_absolute_difference_in_changes_between_members_as_percent_of_their_mean_size": 5.8}}}, {"quantity": "the principal hyperfine coupling of ¹⁷O, for the shell and along the axis where it's largest in HSE06, in MHz", "methods_and_checks": ["These are calculated by DFT in VASP, in HSE06, a dielectric-dependent PBE0, r²SCAN and PBEsol, all at HSE06's static structure, with no spin–orbit coupling. Even in the hybrids, a small isotropic part can be off by tens of per cent or more for that reason, as each record's tests on radicals show. Each cell has one k-point. For the same spin density a coupling goes as 1/S. Against measured couplings, HSE06's median error in size was 7% for nuclei other than transition-metal guests' own, which passed our check, and 39% for those, which missed it: d³ and d⁵ ions were too small, and the d⁷ and d⁸ ions of Co, Ni and Cu too large."], "members": [{"member": "Al_Mg, S = 1/2", "note": "never the lowest charge", "HSE06": -132.0, "DD-PBE0": -135.0, "r²SCAN": -138.0, "PBEsol": -125.0}, {"member": "B_Mg, S = 1/2", "note": "never the lowest charge", "HSE06": -190.0, "DD-PBE0": -195.0, "r²SCAN": -192.0, "PBEsol": -178.0}, {"member": "F_O, S = 1/2", "note": "never the lowest charge", "HSE06": -122.0, "DD-PBE0": -125.0, "r²SCAN": -128.0, "PBEsol": -113.0}, {"member": "Ga_Mg, S = 1/2", "note": "never the lowest charge", "HSE06": -225.0, "DD-PBE0": -234.0, "r²SCAN": -225.0, "PBEsol": -192.0}, {"member": "H_i, S = 1/2", "note": "never the lowest charge", "HSE06": -269.0, "DD-PBE0": -275.0, "r²SCAN": -276.0, "PBEsol": -250.0}, {"member": "N_O, S = 1/2", "HSE06": -30.2, "DD-PBE0": -29.1, "r²SCAN": -35.6, "PBEsol": -29.6}, {"member": "Sc_Mg, S = 1/2", "note": "never the lowest charge", "HSE06": -163.0, "DD-PBE0": -170.0, "r²SCAN": -167.0, "PBEsol": -140.0}, {"member": "v_Mg, S = 1", "HSE06": -135.0, "DD-PBE0": -148.0, "r²SCAN": -127.0, "PBEsol": -74.2}], "agreement": {"margin": 1.0, "all methods": {"on_each_member's_sign": {"agree": 8, "disagree": 0}, "on_each_pair's_order": {"agree": 26, "disagree": 2}}, "DD-PBE0 against HSE06": {"on_each_member's_sign": {"agree": 8, "disagree": 0}, "on_each_pair's_order": {"agree": 28, "disagree": 0}, "mean_difference": -5.61, "mean_absolute_difference_as_percent_of_the_mean_size": 3.7, "mean_absolute_difference_in_changes_between_members_as_percent_of_their_mean_size": 5.9}, "r²SCAN against HSE06": {"on_each_member's_sign": {"agree": 8, "disagree": 0}, "on_each_pair's_order": {"agree": 26, "disagree": 1, "too_close_to_tell": 1}, "mean_difference": -2.8, "mean_absolute_difference_as_percent_of_the_mean_size": 3.0, "mean_absolute_difference_in_changes_between_members_as_percent_of_their_mean_size": 6.2}, "PBEsol against HSE06": {"on_each_member's_sign": {"agree": 8, "disagree": 0}, "on_each_pair's_order": {"agree": 26, "disagree": 2}, "mean_difference": 20.6, "mean_absolute_difference_as_percent_of_the_mean_size": 13.0, "mean_absolute_difference_in_changes_between_members_as_percent_of_their_mean_size": 25.1}}}]}